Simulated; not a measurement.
{"series": "Thermal ALD from Ti(CH3CH(CH3)O)4 and Al(CH3)3", "what_changes": "the film or its face", "about": "These values are gathered from the members' own records, and the series may have further members that aren't given here. A pair of members is compared in the methods that have both. The methods disagree on it if two put it in opposite orders, each by more than any stated margin, and it's otherwise too close to tell if one is within that margin. Signs are counted likewise. A percentage is null where the mean size is within the margin. Agreement between methods doesn't show that they're right.", "quantities": [{"quantity": "the lowest temperature at which one dose of the precursor by itself leaves a C atom a nm² in broken ligands, in K", "methods_and_checks": ["Our own mean-field simulations of thermal ALD on one face of the film, every 25 °C from 50 to 650 °C, with rate constants from plane-wave DFT: rev-vdW-DF2's structures and vibrations, and each functional's single points. Doses are 10 Pa of the precursor for 2 s and 100 Pa of each co-reactant for 10 s. optB88-vdW is close kin to rev-vdW-DF2, and RPBE has no dispersion, which can give a molecule a false barrier to landing. The model has only the film's own surface and buries free carbon only where a quantity says so, so it can miss the decomposition that ends a real window. It assumes that by-products never return, so that an uphill cycle can run, that a dose of Si or B limits itself, and that just one layer of a compound film can react in a cycle, and mixes freely. It also assumes that H and a co-reactant's own species don't crowd the precursor's, though in DFT's layers they do. Many windows rest on that, so a note gives rev-vdW-DF2's value with shared crowding where it differs. Each cycle has its own list of steps, whose choice can change a carbon-bearing precursor's growth hundreds of times, and decide whether there is any. A full layer can jam, since a step's products need their whole size in it, which can give a false lack of growth. Growth can be very sensitive to those sizes: making one residue 7% smaller cut one cycle's a hundredfold, and giving fragments that differ only in H their own sizes, in place of one, moved some onsets by over 200 K, in several functionals alike. Growth counts as the film's where it's near its composition, the precursor doesn't go on depositing with its residues, and no one foreign solid stays favoured, with over one atom a nm² of its foreign elements on the face, through all the doses (in unlimited growth, the precursor's) of the last cycle, or of most of the last ones where they swing. One usually is after some dose, so a real film may be impure. Growth doesn't count as self-limited where a longer dose of the precursor, or of a co-reactant with Al or Zn, was found to raise the deposit steeply, to several layers. All four functionals put every checked deposition from a halide, a carbonyl or RuO4 too far uphill, by about half of its enthalpy's mean size, so a lack of growth, or etching, may be false even where they agree. This model missed our pass mark against published processes (70% of each outcome right, and temperatures within 50 K, better than guessing their median and 75% in order). So did an earlier version, whose cases guided its changes. It ran at its own doses, on flat faces, and is fitted to no case, but wasn't built blind to any. Growth counted, self-limited or not, at any temperature that the paper tried, unless one foreign solid stayed favoured. The figures are rev-vdW-DF2's. Its new cases are too few for a pass. Of 6 processes that grew the metal, it grew it in 3, but all of those are just old cases with one more dose. In 6 that grew an oxide or a nitride, it grew no metal, but nothing else either. For 7 precursors, its temperatures of decomposition were a mean 219 K from the published ones (42% of the absolute temperature; +162 K with its sign), or 120 K (23%; +40 K) if their carbon can become graphite, against 85 K for guessing their median. Many of the published ones are only upper bounds, and one is disputed. On the old cases, which are no test of the changes, it grew the metal in 19 of the 24 that did (RPBE in 4, and rev-vdW-DF2 in 2 if every adsorbate crowds every other), and wrongly in 3 of the 11 that didn't. It was off by 78 K (16%; +58 K) in 18 lowest reported temperatures of growth, against 47 K for guessing, and by 267 K (50%; +255 K) in 8 of decomposition, or 126 K (24%; +37 K) with graphite, against 86 K. Temperatures outside 50 to 650 °C count as those ends, and without graphite 9 of the 15 precursors didn't decompose below 650 °C. Most of the processes that grew the metal burn the ligands of Ru, Rh or Ir, and none confirms the model's growth from a chloride, or of a silicide or an aluminide. The model also missed our pass mark on published processes for Co, Cu, Ni, Pt, W and four nitrides, with no silicide or aluminide among them. They were listed beforehand, but the model was then changed after runs on closely related cycles, and a few weren't calculated. In rev-vdW-DF2 it grew the metal in 13 of 15 that did (7 if every adsorbate crowds every other, and 4 in RPBE), though two of those were only a Cu precursor's own decomposition. The count stayed at 13 until more of nitrogen's steps were added, which made it 14, but that came after these results had been seen, so the gain is no test. It grew the metal in just 2 of 12 more that had been set aside as poorer tests. It grew a conducting nitride in 2 of 10 that did, and only from 450 °C. Of 28 that gave an oxide, another nitride or nothing, it wrongly grew the conductor in 11 (4 with that crowding), and nothing in 14. With O₂ or O₃ as the only co-reactant, all 12 processes of Co, Cu, Ni and W really gave oxides, but it gave the metal in 7. It was off by a mean 122 K (23% of the absolute temperature; +89 K with its sign) in 11 lowest reported temperatures of growth, most of all on the nitrides, against 79 K for guessing their median. In 11 temperatures of decomposition, many only bounds and none on Cu or Ni, it was off by 264 K (51%; +264 K), or 135 K (26%; +84 K) with graphite, against 66 K. Those figures count as 650 °C the 2 that didn't grow below that, and the 7 that didn't decompose (1 with graphite)."], "members": [{"member": "Al₃Ti(110)", "note": "None up to 923 K in RPBE. Perhaps lower in rev-vdW-DF2 and optB88-vdW. The precursor's carbon has no sink in the model's main runs, so any that stays shuts the face, and limits the growth by assumption. A lack of deposition by the precursor alone, or a window's upper end, is therefore no sign that it's stable. In the other limit, if its carbon can also become graphite with no barrier, which may be too easy, the precursor alone still stops up to 650 °C in rev-vdW-DF2. Other residues, or fragments that don't reach bare C, can still shut the face, so that is no sign of stability either. Near or below the simulated amounts of C* and O*, DFT's layers rebuild the face or react, so their saturation is unsure, and a real face may go on reacting.", "rev-vdW-DF2": 323.0, "r²SCAN+rVV10": 348.0, "optB88-vdW": 323.0}, {"member": "γ-TiAl(110)", "note": "None up to 923 K in RPBE. With shared crowding, 348 K. The precursor's carbon has no sink in the model's main runs, so any that stays shuts the face, and limits the growth by assumption. A lack of deposition by the precursor alone, or a window's upper end, is therefore no sign that it's stable. In the other limit, if its carbon can also become graphite with no barrier, which may be too easy, the precursor alone still stops up to 650 °C in rev-vdW-DF2. Other residues, or fragments that don't reach bare C, can still shut the face, so that is no sign of stability either. Near or below the simulated amounts of C* and O*, DFT's layers rebuild the face or react, so their saturation is unsure, and a real face may go on reacting.", "rev-vdW-DF2": 498.0, "r²SCAN+rVV10": 573.0, "optB88-vdW": 523.0}], "agreement": {"margin": 25.0, "all methods": {"on_each_member's_sign": {"agree": 2, "disagree": 0}, "on_each_pair's_order": {"agree": 1, "disagree": 0}}, "r²SCAN+rVV10 against rev-vdW-DF2": {"on_each_member's_sign": {"agree": 2, "disagree": 0}, "on_each_pair's_order": {"agree": 1, "disagree": 0}, "mean_difference": 50.0, "mean_absolute_difference_as_percent_of_the_mean_size": 12.2, "mean_absolute_difference_in_changes_between_members_as_percent_of_their_mean_size": 28.6}, "optB88-vdW against rev-vdW-DF2": {"on_each_member's_sign": {"agree": 2, "disagree": 0}, "on_each_pair's_order": {"agree": 1, "disagree": 0}, "mean_difference": 12.5, "mean_absolute_difference_as_percent_of_the_mean_size": 3.0, "mean_absolute_difference_in_changes_between_members_as_percent_of_their_mean_size": 14.3}}}, {"quantity": "the width of the film's window of self-limited growth up to 400 °C, in K (25 for each temperature in it)", "methods_and_checks": ["Our own mean-field simulations of thermal ALD on one face of the film, every 25 °C from 50 to 650 °C, with rate constants from plane-wave DFT: rev-vdW-DF2's structures and vibrations, and each functional's single points. Doses are 10 Pa of the precursor for 2 s and 100 Pa of each co-reactant for 10 s. optB88-vdW is close kin to rev-vdW-DF2, and RPBE has no dispersion, which can give a molecule a false barrier to landing. The model has only the film's own surface and buries free carbon only where a quantity says so, so it can miss the decomposition that ends a real window. It assumes that by-products never return, so that an uphill cycle can run, that a dose of Si or B limits itself, and that just one layer of a compound film can react in a cycle, and mixes freely. It also assumes that H and a co-reactant's own species don't crowd the precursor's, though in DFT's layers they do. Many windows rest on that, so a note gives rev-vdW-DF2's value with shared crowding where it differs. Each cycle has its own list of steps, whose choice can change a carbon-bearing precursor's growth hundreds of times, and decide whether there is any. A full layer can jam, since a step's products need their whole size in it, which can give a false lack of growth. Growth can be very sensitive to those sizes: making one residue 7% smaller cut one cycle's a hundredfold, and giving fragments that differ only in H their own sizes, in place of one, moved some onsets by over 200 K, in several functionals alike. Growth counts as the film's where it's near its composition, the precursor doesn't go on depositing with its residues, and no one foreign solid stays favoured, with over one atom a nm² of its foreign elements on the face, through all the doses (in unlimited growth, the precursor's) of the last cycle, or of most of the last ones where they swing. One usually is after some dose, so a real film may be impure. Growth doesn't count as self-limited where a longer dose of the precursor, or of a co-reactant with Al or Zn, was found to raise the deposit steeply, to several layers. All four functionals put every checked deposition from a halide, a carbonyl or RuO4 too far uphill, by about half of its enthalpy's mean size, so a lack of growth, or etching, may be false even where they agree. This model missed our pass mark against published processes (70% of each outcome right, and temperatures within 50 K, better than guessing their median and 75% in order). So did an earlier version, whose cases guided its changes. It ran at its own doses, on flat faces, and is fitted to no case, but wasn't built blind to any. Growth counted, self-limited or not, at any temperature that the paper tried, unless one foreign solid stayed favoured. The figures are rev-vdW-DF2's. Its new cases are too few for a pass. Of 6 processes that grew the metal, it grew it in 3, but all of those are just old cases with one more dose. In 6 that grew an oxide or a nitride, it grew no metal, but nothing else either. For 7 precursors, its temperatures of decomposition were a mean 219 K from the published ones (42% of the absolute temperature; +162 K with its sign), or 120 K (23%; +40 K) if their carbon can become graphite, against 85 K for guessing their median. Many of the published ones are only upper bounds, and one is disputed. On the old cases, which are no test of the changes, it grew the metal in 19 of the 24 that did (RPBE in 4, and rev-vdW-DF2 in 2 if every adsorbate crowds every other), and wrongly in 3 of the 11 that didn't. It was off by 78 K (16%; +58 K) in 18 lowest reported temperatures of growth, against 47 K for guessing, and by 267 K (50%; +255 K) in 8 of decomposition, or 126 K (24%; +37 K) with graphite, against 86 K. Temperatures outside 50 to 650 °C count as those ends, and without graphite 9 of the 15 precursors didn't decompose below 650 °C. Most of the processes that grew the metal burn the ligands of Ru, Rh or Ir, and none confirms the model's growth from a chloride, or of a silicide or an aluminide. The model also missed our pass mark on published processes for Co, Cu, Ni, Pt, W and four nitrides, with no silicide or aluminide among them. They were listed beforehand, but the model was then changed after runs on closely related cycles, and a few weren't calculated. In rev-vdW-DF2 it grew the metal in 13 of 15 that did (7 if every adsorbate crowds every other, and 4 in RPBE), though two of those were only a Cu precursor's own decomposition. The count stayed at 13 until more of nitrogen's steps were added, which made it 14, but that came after these results had been seen, so the gain is no test. It grew the metal in just 2 of 12 more that had been set aside as poorer tests. It grew a conducting nitride in 2 of 10 that did, and only from 450 °C. Of 28 that gave an oxide, another nitride or nothing, it wrongly grew the conductor in 11 (4 with that crowding), and nothing in 14. With O₂ or O₃ as the only co-reactant, all 12 processes of Co, Cu, Ni and W really gave oxides, but it gave the metal in 7. It was off by a mean 122 K (23% of the absolute temperature; +89 K with its sign) in 11 lowest reported temperatures of growth, most of all on the nitrides, against 79 K for guessing their median. In 11 temperatures of decomposition, many only bounds and none on Cu or Ni, it was off by 264 K (51%; +264 K), or 135 K (26%; +84 K) with graphite, against 66 K. Those figures count as 650 °C the 2 that didn't grow below that, and the 7 that didn't decompose (1 with graphite)."], "members": [{"member": "Al₃Ti(110)", "note": "The precursor's carbon has no sink in the model's main runs, so any that stays shuts the face, and limits the growth by assumption. A lack of deposition by the precursor alone, or a window's upper end, is therefore no sign that it's stable. In the other limit, if its carbon can also become graphite with no barrier, which may be too easy, the precursor alone still stops up to 650 °C in rev-vdW-DF2. Other residues, or fragments that don't reach bare C, can still shut the face, so that is no sign of stability either. Near or below the simulated amounts of C* and O*, DFT's layers rebuild the face or react, so their saturation is unsure, and a real face may go on reacting.", "rev-vdW-DF2": 0.0, "r²SCAN+rVV10": 0.0, "optB88-vdW": 0.0, "RPBE": 0.0}, {"member": "γ-TiAl(110)", "note": "The precursor's carbon has no sink in the model's main runs, so any that stays shuts the face, and limits the growth by assumption. A lack of deposition by the precursor alone, or a window's upper end, is therefore no sign that it's stable. In the other limit, if its carbon can also become graphite with no barrier, which may be too easy, the precursor alone still stops up to 650 °C in rev-vdW-DF2. Other residues, or fragments that don't reach bare C, can still shut the face, so that is no sign of stability either. Near or below the simulated amounts of C* and O*, DFT's layers rebuild the face or react, so their saturation is unsure, and a real face may go on reacting.", "rev-vdW-DF2": 0.0, "r²SCAN+rVV10": 0.0, "optB88-vdW": 0.0, "RPBE": 0.0}], "agreement": {"margin": 25.0, "all methods but RPBE": {"on_each_member's_sign": {"agree": 0, "disagree": 0, "too_close_to_tell": 2}, "on_each_pair's_order": {"agree": 0, "disagree": 0, "too_close_to_tell": 1}}, "all methods": {"on_each_member's_sign": {"agree": 0, "disagree": 0, "too_close_to_tell": 2}, "on_each_pair's_order": {"agree": 0, "disagree": 0, "too_close_to_tell": 1}}, "r²SCAN+rVV10 against rev-vdW-DF2": {"on_each_member's_sign": {"agree": 0, "disagree": 0, "too_close_to_tell": 2}, "on_each_pair's_order": {"agree": 0, "disagree": 0, "too_close_to_tell": 1}, "mean_difference": 0.0, "mean_absolute_difference_as_percent_of_the_mean_size": null, "mean_absolute_difference_in_changes_between_members_as_percent_of_their_mean_size": null}, "optB88-vdW against rev-vdW-DF2": {"on_each_member's_sign": {"agree": 0, "disagree": 0, "too_close_to_tell": 2}, "on_each_pair's_order": {"agree": 0, "disagree": 0, "too_close_to_tell": 1}, "mean_difference": 0.0, "mean_absolute_difference_as_percent_of_the_mean_size": null, "mean_absolute_difference_in_changes_between_members_as_percent_of_their_mean_size": null}, "RPBE against rev-vdW-DF2": {"on_each_member's_sign": {"agree": 0, "disagree": 0, "too_close_to_tell": 2}, "on_each_pair's_order": {"agree": 0, "disagree": 0, "too_close_to_tell": 1}, "mean_difference": 0.0, "mean_absolute_difference_as_percent_of_the_mean_size": null, "mean_absolute_difference_in_changes_between_members_as_percent_of_their_mean_size": null}}}]}